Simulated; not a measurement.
{"series": "Ru clusters on W(110), with half a layer of O in threefold hollows (2×1)", "what_changes": "the number of atoms", "about": "These values are gathered from the members' own records, and the series may have further members that aren't given here. A pair of members is compared in the methods that have both. The methods disagree on it if two put it in opposite orders, each by more than any stated margin, and it's otherwise too close to tell if one is within that margin. Signs are counted likewise. A percentage is null where the mean size is within the margin. Agreement between methods doesn't show that they're right.", "quantities": [{"quantity": "energy per atom over the bulk metal, in eV", "methods_and_checks": ["Slab DFT in our DFT code, on the lowest flat and heaped clusters that a search with learned potentials and DFT found. Each semilocal method relaxed those, and any hybrid's or VASP's values are single points. A positive binding is a gain. One that breaks or much stretches a bond of the slab counts as reacted, and is used only where no other was found, or where most clusters react. A cluster is heaped if an atom sits on top of others, or stands over 1.2 Å above one and clearly further from the slab, so an upright one counts. Any other is called flat, and can be tilted, puckered or even three-dimensional. Either may be a saddle. This method missed our own marks against measurements. In r²SCAN+rVV10, dimers' binding on metals had a median error of 47% (0.09 eV; always guessing the measured median gives 34%), too strong in 6 of 14, with the right sign in 10 of 11 changes over 0.1 eV. Lone atoms' binding, nearly all on metals, had a median error of 26% (0.53 eV; always guessing the measured median gives 15%), too strong in 21 of 26, with the right sign in 48 of 62 changes over 0.1 eV. Whether the flat cluster of six is the lower gave the observed wetting in 50 of 59 pairs, and wrongly said 'wets' in 9 and 'does not wet' in 0, while guessing that metals alone are wetted gets 50. No nitride, silica or passivated face was among these. The search can miss a form's lowest cluster, and the slab, its mesh or a sheet's cell can be too small. A search of twice the effort from another seed, on 25 random pairs whose surface mostly stays intact, ended over 0.1 eV lower for 8 of 129 structures and as much higher for 1 (by at most 1.2 eV, or 11% of that one's binding against free atoms). It found 6 forms that the first hadn't, and missed 3. With a denser mesh (and a metal one layer thicker) or a wider sheet, the binding per atom of 12 clusters of four against free atoms moved by at most 0.09 eV (2%). Heaped less flat moved by at most 0.11 eV (10% of its mean size), but for one case whose new search missed the lowest heap, by 2.0 eV."], "members": [{"member": "2 atoms", "note": "The surface reacts, and a lower structure may well have been missed.", "r²SCAN+rVV10": 1.17, "RPBE": 1.01, "PBEsol": 1.21}, {"member": "3 atoms", "note": "The surface reacts, and a lower structure may well have been missed.", "r²SCAN+rVV10": 0.97, "RPBE": 0.87, "PBEsol": 1.04}], "agreement": {"margin": 0.04, "all methods": {"on_each_member's_sign": {"agree": 2, "disagree": 0}, "on_each_pair's_order": {"agree": 1, "disagree": 0}}, "RPBE against r²SCAN+rVV10": {"on_each_member's_sign": {"agree": 2, "disagree": 0}, "on_each_pair's_order": {"agree": 1, "disagree": 0}, "mean_difference": -0.13, "mean_absolute_difference_as_percent_of_the_mean_size": 12.1, "mean_absolute_difference_in_changes_between_members_as_percent_of_their_mean_size": 30.0}, "PBEsol against r²SCAN+rVV10": {"on_each_member's_sign": {"agree": 2, "disagree": 0}, "on_each_pair's_order": {"agree": 1, "disagree": 0}, "mean_difference": 0.055, "mean_absolute_difference_as_percent_of_the_mean_size": 5.1, "mean_absolute_difference_in_changes_between_members_as_percent_of_their_mean_size": 15.0}}}]}